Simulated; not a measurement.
{"series": "Ideal strengths of hcp Hf", "what_changes": "the load", "about": "These values are gathered from the members' own records, and the series may have further members that aren't given here. A pair of members is compared in the methods that have both. The methods disagree on it if two put it in opposite orders, each by more than any stated margin, and it's otherwise too close to tell if one is within that margin. Signs are counted likewise. A percentage is null where the mean size is within the margin. Agreement between methods doesn't show that they're right.", "quantities": [{"quantity": "the peak stress, in GPa", "methods_and_checks": [{"for": ["tension along [0 0 0 1]", "tension along [1 0 -1 0]", "tension along [2 -1 -1 0]"], "about": "The ideal strength is the first peak of the true stress against the engineering strain, along a path that keeps the cell's periodicity and the symmetry that the load leaves. It is an upper bound for a crystal with no defects, and real ones usually fail far below it. Each functional followed its own path in VASP 6.6.1 (a patched build). On the cases calculated so far, the main method missed its check against published measurements, most of them taken from abstracts or at second hand: the limit in tension should be at least the strength of the best whiskers, nanowires and sheets, and was 2.4 times that at the median of 31 axes. But it was over 10% below in 5, mostly fcc metals along [1 1 0], whose measurements are themselves doubtful. Over all, the order was right in 84% of the pairs whose measurements differ by over 30%."}, {"for": ["shear on (0 0 0 1) along [1 -1 0 0]", "shear on (0 0 0 1) along [2 -1 -1 0]", "shear on (1 0 -1 0) along [-1 2 -1 0]"], "about": "The ideal strength is the first peak of the true stress against the engineering strain, along a path that keeps the cell's periodicity and the symmetry that the load leaves. It is an upper bound for a crystal with no defects, and real ones usually fail far below it. Each functional followed its own path in VASP 6.6.1 (a patched build). On the cases calculated so far, the main method missed its check against published measurements, most of them taken from abstracts or at second hand: a crystal's lowest limit in shear differed from the stress at an indenter's first pop-in by 38% (1.9 GPa) at the median of 22 crystals, and was the higher in 12, and the order was right in 83% of the pairs whose measurements differ by over 30%."}], "members": [{"member": "tension along [0 0 0 1]", "note": "In r²SCAN the path becomes unstable at about 19.6% strain and 17.6 GPa, which is 76% of its highest stress, by a soft phonon at Γ. Beyond that the crystal would leave this path. It may fail there, or turn into a less symmetric form that carries more, which wasn't followed. In r²SCAN the structure changes abruptly, or the stress dips, just past 15.0% strain and 17.5 GPa, so its highest stress may be another form's. In PBEsol the structure changes abruptly, or the stress dips, just past 14.4% strain and 14.1 GPa, so its highest stress may be another form's.", "r2SCAN": 23.0, "PBEsol": 23.5, "RPBE": 20.2}, {"member": "tension along [1 0 -1 0]", "note": "In r²SCAN the path becomes unstable at about 6.3% strain and 8.23 GPa, which is 59% of its highest stress, by a soft phonon at q = (0.625, -0.25, 0.5). Beyond that the crystal would leave this path. It may fail there, or turn into a less symmetric form that carries more, which wasn't followed.", "r2SCAN": 13.9, "PBEsol": 12.8, "RPBE": 11.9}, {"member": "tension along [2 -1 -1 0]", "r2SCAN": 6.87, "PBEsol": 5.34, "RPBE": 5.69}, {"member": "shear on (0 0 0 1) along [1 -1 0 0]", "r2SCAN": 6.56, "PBEsol": 5.45, "RPBE": 5.55}, {"member": "shear on (0 0 0 1) along [2 -1 -1 0]", "r2SCAN": 6.85, "PBEsol": 5.6, "RPBE": 5.92}, {"member": "shear on (1 0 -1 0) along [-1 2 -1 0]", "r2SCAN": 5.11, "PBEsol": 4.03, "RPBE": 4.28}], "agreement": {"margin": 0.2, "all methods": {"on_each_member's_sign": {"agree": 6, "disagree": 0}, "on_each_pair's_order": {"agree": 12, "disagree": 0, "too_close_to_tell": 3}}, "PBEsol against r2SCAN": {"on_each_member's_sign": {"agree": 6, "disagree": 0}, "on_each_pair's_order": {"agree": 12, "disagree": 0, "too_close_to_tell": 3}, "mean_difference": -0.928, "mean_absolute_difference_as_percent_of_the_mean_size": 10.5, "mean_absolute_difference_in_changes_between_members_as_percent_of_their_mean_size": 9.6}, "RPBE against r2SCAN": {"on_each_member's_sign": {"agree": 6, "disagree": 0}, "on_each_pair's_order": {"agree": 13, "disagree": 0, "too_close_to_tell": 2}, "mean_difference": -1.46, "mean_absolute_difference_as_percent_of_the_mean_size": 14.0, "mean_absolute_difference_in_changes_between_members_as_percent_of_their_mean_size": 11.9}}}, {"quantity": "the strain at the peak, in per cent", "methods_and_checks": [{"for": ["tension along [0 0 0 1]", "tension along [1 0 -1 0]", "tension along [2 -1 -1 0]"], "about": "The ideal strength is the first peak of the true stress against the engineering strain, along a path that keeps the cell's periodicity and the symmetry that the load leaves. It is an upper bound for a crystal with no defects, and real ones usually fail far below it. Each functional followed its own path in VASP 6.6.1 (a patched build). On the cases calculated so far, the main method missed its check against published measurements, most of them taken from abstracts or at second hand: the limit in tension should be at least the strength of the best whiskers, nanowires and sheets, and was 2.4 times that at the median of 31 axes. But it was over 10% below in 5, mostly fcc metals along [1 1 0], whose measurements are themselves doubtful. Over all, the order was right in 84% of the pairs whose measurements differ by over 30%."}, {"for": ["shear on (0 0 0 1) along [1 -1 0 0]", "shear on (0 0 0 1) along [2 -1 -1 0]", "shear on (1 0 -1 0) along [-1 2 -1 0]"], "about": "The ideal strength is the first peak of the true stress against the engineering strain, along a path that keeps the cell's periodicity and the symmetry that the load leaves. It is an upper bound for a crystal with no defects, and real ones usually fail far below it. Each functional followed its own path in VASP 6.6.1 (a patched build). On the cases calculated so far, the main method missed its check against published measurements, most of them taken from abstracts or at second hand: a crystal's lowest limit in shear differed from the stress at an indenter's first pop-in by 38% (1.9 GPa) at the median of 22 crystals, and was the higher in 12, and the order was right in 83% of the pairs whose measurements differ by over 30%."}], "members": [{"member": "tension along [0 0 0 1]", "note": "In r²SCAN the path becomes unstable at about 19.6% strain and 17.6 GPa, which is 76% of its highest stress, by a soft phonon at Γ. Beyond that the crystal would leave this path. It may fail there, or turn into a less symmetric form that carries more, which wasn't followed. In r²SCAN the structure changes abruptly, or the stress dips, just past 15.0% strain and 17.5 GPa, so its highest stress may be another form's. In PBEsol the structure changes abruptly, or the stress dips, just past 14.4% strain and 14.1 GPa, so its highest stress may be another form's.", "r2SCAN": 42.5, "PBEsol": 42.5, "RPBE": 40.0}, {"member": "tension along [1 0 -1 0]", "note": "In r²SCAN the path becomes unstable at about 6.3% strain and 8.23 GPa, which is 59% of its highest stress, by a soft phonon at q = (0.625, -0.25, 0.5). Beyond that the crystal would leave this path. It may fail there, or turn into a less symmetric form that carries more, which wasn't followed.", "r2SCAN": 22.5, "PBEsol": 22.5, "RPBE": 22.5}, {"member": "tension along [2 -1 -1 0]", "r2SCAN": 6.9, "PBEsol": 6.0, "RPBE": 6.8}, {"member": "shear on (0 0 0 1) along [1 -1 0 0]", "r2SCAN": 15.4, "PBEsol": 15.8, "RPBE": 14.8}, {"member": "shear on (0 0 0 1) along [2 -1 -1 0]", "r2SCAN": 17.5, "PBEsol": 17.5, "RPBE": 17.5}, {"member": "shear on (1 0 -1 0) along [-1 2 -1 0]", "r2SCAN": 11.2, "PBEsol": 9.4, "RPBE": 10.5}], "agreement": {"margin": 2.0, "all methods": {"on_each_member's_sign": {"agree": 6, "disagree": 0}, "on_each_pair's_order": {"agree": 14, "disagree": 0, "too_close_to_tell": 1}}, "PBEsol against r2SCAN": {"on_each_member's_sign": {"agree": 6, "disagree": 0}, "on_each_pair's_order": {"agree": 14, "disagree": 0, "too_close_to_tell": 1}, "mean_difference": -0.383, "mean_absolute_difference_as_percent_of_the_mean_size": 2.7, "mean_absolute_difference_in_changes_between_members_as_percent_of_their_mean_size": 6.4}, "RPBE against r2SCAN": {"on_each_member's_sign": {"agree": 6, "disagree": 0}, "on_each_pair's_order": {"agree": 15, "disagree": 0}, "mean_difference": -0.65, "mean_absolute_difference_as_percent_of_the_mean_size": 3.4, "mean_absolute_difference_in_changes_between_members_as_percent_of_their_mean_size": 7.1}}}]}